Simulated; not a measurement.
{"formula": "Gd3YAu4", "space_group": "Pmm2", "property": "plasma frequency and Fermi velocity", "method": {"name": "r²SCAN", "program": "The DFT code and BoltzTraP2 26.3.1", "known_error": "In our tests on 28 metals, its plasma frequencies missed the measured ones by 13% in the median and were mostly too high, most of all in the magnets Fe and FeSn, at 1.7 and 2.6 times the measured."}, "notes": ["BoltzTraP2 interpolated the bands from 2180 irreducible k-points. The sums over the Fermi surface are at 300 K, without spin–orbit coupling, averaged over magnetic domains. The plasma frequency is Drude's, unscreened. All electrons are taken to have one mean free path λ, which isn't calculated. Correlations that make electrons heavier are left out.", "These are the figures of the magnetic order that is given, and can change much with that order.", "The remaining notes are on the crystal's structure and ground state.", "r²SCAN can choose the wrong magnetic order in a metal."], "caution": "The crystal's structure or ground state is in some doubt; see the notes after the results.", "values": {"plasma_frequency_eV": 2.95, "rms_fermi_velocity_1e5_m_per_s": 3.45, "resistivity_times_mean_free_path_1e-16_ohm_m2": 21.3, "lowest_plasma_frequency_eV": 2.58, "highest_plasma_frequency_eV": 3.13, "resistivity_times_mean_free_path_along_best_axis_1e-16_ohm_m2": 19.6, "resistivity_times_mean_free_path_along_worst_axis_1e-16_ohm_m2": 25.6}, "structure": {"cell": {"a": 3.782, "b": 4.652, "c": 11.057}, "sites": [["Gd", "1a", 0, 0, 0], ["Gd", "1b", 0, 0.5, 0.2775], ["Gd", "1c", 0.5, 0, 0.5027], ["Y", "1d", 0.5, 0.5, 0.7767], ["Au", "1a", 0, 0, 0.7275], ["Au", "1b", 0, 0.5, 0.5532], ["Au", "1c", 0.5, 0, 0.2265], ["Au", "1d", 0.5, 0.5, 0.0504]], "relaxed_in": "r²SCAN", "starting_structure": "a guess, made by putting other elements into another crystal's structure, and relaxing or resizing it with learned potentials"}, "ground_state": {"method": "r²SCAN", "program": "dft", "energy_above_hull_meV_per_atom": 1, "magnetic_order": "antiferromagnetic", "kind_of_order_is_decided_in_this_method": false}, "notes_on_the_results": {"notes": ["The plasma frequency is 3.13 eV along a, 3.10 along b and 2.58 along c, with a root mean square of 2.95. On their own k-mesh, these sums have 0.68 states per eV and atom at the Fermi level.", "The resistivity times λ is 19.6 × 10⁻¹⁶ Ω m² along b, 19.8 along a and 25.6 along c, with a harmonic mean of 21.3.", "The remaining notes are on the crystal's structure and ground state.", "The magnetic order is undecided, since the lowest states are too close to rank with confidence."]}, "run_times": {"this_property": ["r²SCAN single point with band energies, 21 runs (16 atoms, 288 k-points, spin-polarised): from 2.9 min (bands at 145 k-points) to 17 min (bands at 160 k-points) on 16 vCPUs (Intel Xeon), summing to 2.2 h.", "BoltzTraP2, band interpolation and Boltzmann transport, 4 runs (16 atoms, 22 bands): from 5 s (110 irreducible k-points) to 21 s (2,180 irreducible k-points) on 4 vCPUs (AMD EPYC), summing to 39 s.", "Together these used 35 vCPU-hours."]}}